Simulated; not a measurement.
{"formula": "Ti4CrSi3", "space_group": "I4/mcm", "property": "Bader charges", "method": {"name": "r²SCAN, with Bader's analysis of the density", "program": "our DFT code", "known_error": "In our tests on over 100 crystals, our DFT code's and VASP's mean charges of an element differed by 0.01 e in the median, and by about 0.3 e at most, in perchlorates, where our DFT code's match a calculation with all the electrons."}, "notes": ["Sites are numbered by element in the order of the structure's list, and are given only where an element's atoms differ by 0.05 e or more.", "A Bader charge is not an oxidation state: in a salt it's usually smaller, and in an alloy it also counts how the atoms share the space.", "Our own script averages the atoms' charges, and gives any maximum of the density on a bond between two like atoms of a non-metal or metalloid to those atoms.", "Electrons between the atoms, as in an electride, count as an atom's unless the density has a maximum there.", "The remaining notes are on the crystal's structure and ground state.", "r²SCAN can give a metal moments that are too large, or that the real one lacks, and can choose the wrong order."], "structure": {"cell": {"a": 9.771, "c": 4.873}, "sites": [["Ti", "16k", 0.0811, 0.2197, 0], ["Cr", "4b", 0, 0.5, 0.25], ["Si", "4a", 0, 0, 0.25], ["Si", "8h", 0.1554, 0.6554, 0]], "relaxed_in": "r²SCAN", "starting_structure": "a guess, made by putting other elements into another crystal's structure, and relaxing or resizing it with learned potentials"}, "values": {"mean_charges_e": {"Ti": 1.16, "Cr": 0.29, "Si": -1.64}, "charges_of_unlike_sites_e": {"Si1": -1.55, "Si2": -1.68}, "mean_basin_volumes_Å3": {"Ti": 10.9, "Cr": 12.5, "Si": 20.1}}, "ground_state": {"method": "r²SCAN", "program": "our DFT code", "energy_above_hull_meV_per_atom": 0, "magnetic_order": "antiferromagnetic"}, "run_times": {"this_property": ["Our DFT code, r²SCAN single point with Bader charges (32 atoms, 180 k-points, spin-polarised): 64 s on 16 vCPUs (AMD EPYC)."]}}